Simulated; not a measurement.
{"subject": "The ideal tensile strength of the (11-21)[1-100] symmetric tilt boundary of Ru (hcp)", "series": ["Tensile strength of grain boundaries in Ru (hcp): symmetric tilt about [1-100]", "Tensile strength of grain boundaries in Ru (hcp): twins by 180° about the boundary's normal", "Tensile strength of the (11-21)[1-100] symmetric tilt boundary in hcp crystals"], "method": "Plane-wave PAW DFT in VASP 6.6.1 (our patched build, which its runs name), at 0 K, without vibrations or spin–orbit coupling. A periodic bicrystal is stretched along its boundaries' normal, with its width held at the bulk's and no shear strain, and its atoms are relaxed at each step. The strength is the highest normal stress on that path. r²SCAN, PBEsol and RPBE each have a path of their own, on their own lattice and with their own random shaking. The cell is too small for a crack or a dislocation to start locally, so this is an ideal strength, far above a real one. The cell has 40 sites, is 4.7 Å across at its narrowest, and has two equivalent boundaries about 13 Å apart. Their starting form was proposed by a search on potentials, relaxed by DFT in our DFT code, and scaled to VASP's lattice. Strains count from that clean cell's height. The steps are of 3% strain, until the stress has fallen by a fifth, or for three steps after its highest. A bicrystal goes on past such a fall while it has slid more than it has opened, and for up to six steps after its highest while its stress is rising again. Two more, of 1.5% and 0.75%, then start from the highest point so far, and from any earlier peak that it fell a fifth from. Each step's start is shaken by 0.02 Å, and relaxed without symmetry, by an optimiser of ours, to 0.008 eV/Å, or until its stress is 30% under the highest. So a stress that is marked as not fully relaxed shows only where we stopped, and might have fallen to nothing. No test for saddles follows, and the highest point usually lies slightly past an instability. The perfect crystal is stretched along the same direction, but unshaken and in its smallest cell, so no slip or longer wave can lower its strength. The datasets are Ru_pv, the cutoff is 450 eV, and the Gaussian smearing is 0.15 eV. The bicrystal's mesh is 7×6×1. Stresses are corrected for the basis's own (Pulay) stress, which was found from the bulk's energies, and is +0.2 GPa in r²SCAN. The k-points that are listed for the lattice's runs are counted before the crystal's symmetry reduced them. The paths have no spin. r²SCAN's highest point is also solved from a start with parallel moments on its transition metals, though a rough first run in PBEsol can remove weak ones.", "known_errors": "In our tests, other shaking and a finer k-mesh changed 15 strengths of six boundaries by a median 2%, but one by over 10% (Cu with Bi), and moved Cu's stresses before the peak by up to 9% of its strength, and Al's by about 5%. Merely rerunning an Ir boundary that rearranges changed its strength by up to 12%. Doubling the cell's narrow side lowered the strength of Mo's Σ5 (310) by 11%, and made the Σ3 (111) of Mo and W give way sooner too, but didn't change that of NiAl's Σ5 (310). A second code, our DFT code, with the unstretched cell's height and shear relaxed, gave seven r²SCAN strengths from 5% lower to 0.5% higher. ", "lab_check": "Ideal strengths of grain boundaries have no lab check, as real ones fail from flaws at far lower stresses.", "the_perfect_crystal": {"strain_percent_and_stress_GPa": {"r²SCAN": [[0.0, 0.0], [3.0, 16.0], [6.0, 27.9], [9.0, 36.4], [12.0, 42.2], [15.0, 45.8], [18.0, 47.5], [21.0, 47.7], [21.75, 47.5], [22.5, 47.2], [24.0, 46.5], [27.0, 44.5], [30.0, 41.9]], "PBEsol": [[0.0, 0.1], [3.0, 16.6], [6.0, 29.0], [9.0, 37.9], [12.0, 44.0], [15.0, 47.8], [18.0, 49.7], [21.0, 50.0], [21.75, 49.8], [22.5, 49.6], [24.0, 48.9], [27.0, 47.1], [30.0, 44.9]], "RPBE": [[0.0, 0.0], [3.0, 14.1], [6.0, 24.6], [9.0, 32.1], [12.0, 37.1], [15.0, 40.2], [18.0, 41.6], [21.0, 41.6], [21.75, 41.5], [22.5, 41.2], [24.0, 40.6], [27.0, 38.9], [30.0, 36.8]]}, "strength_GPa": {"r²SCAN": 47.7, "PBEsol": 50.0, "RPBE": 41.6}, "r²SCAN_at_the_highest_stress": {"mean_sideways_stress_GPa": 26.3, "shear_stress_on_the_plane_GPa": 2.6}}, "the_boundary": {"strain_percent_and_stress_GPa": {"r²SCAN": [[0.0, -0.2], [3.0, 14.7], [6.0, 25.5], [9.0, 32.7], [12.0, 35.3], [12.75, 24.5, "not fully relaxed"], [13.5, 20.6, "not fully relaxed"], [15.0, 24.0, "not fully relaxed"]], "PBEsol": [[0.0, 0.1], [3.0, 15.5], [6.0, 26.9], [9.0, 34.6], [12.0, 38.1], [12.75, 38.0], [13.5, 25.1, "not fully relaxed"], [15.0, 26.5, "not fully relaxed"]], "RPBE": [[0.0, -0.2], [3.0, 13.0], [6.0, 22.6], [9.0, 28.9], [12.0, 31.2], [12.75, 30.7], [13.5, 20.3, "not fully relaxed"], [15.0, 21.4, "not fully relaxed"]]}, "strength_GPa": {"r²SCAN": 35.3, "PBEsol": 38.1, "RPBE": 31.2}, "r²SCAN_at_the_highest_stress": {"mean_sideways_stress_GPa": 16.1, "shear_stress_on_the_plane_GPa": 0.0}, "r²SCAN_structures": {"most_stretched_bond": {"atoms": "Ru–Ru", "length_A": {"at_0_percent": 2.71, "at_the_highest_stress": 3.47}, "its_nearer_atom_from_a_boundary_A": 0.0}, "roomiest_hole": {"at_0_percent": {"radius_to_the_nearest_nucleus_A": 1.9, "that_atom's_first_distance_from_a_boundary_A": 5}, "at_the_highest_stress": {"radius_to_the_nearest_nucleus_A": 2.0, "that_atom's_first_distance_from_a_boundary_A": 1}, "at_15_percent_not_fully_relaxed": {"radius_to_the_nearest_nucleus_A": 2.6, "that_atom's_first_distance_from_a_boundary_A": 1}}, "largest_sideways_slip_between_neighbours_A": {"at_the_highest_stress": 0.4, "at_15_percent_not_fully_relaxed": 0.8}}}, "result": {"strength_GPa": {"r²SCAN": 35.3, "PBEsol": 38.1, "RPBE": 31.2}, "change_from_the_perfect_crystal_percent": {"r²SCAN": -26.0, "PBEsol": -23.8, "RPBE": -25.1}, "agreement": "The methods span 18% of the highest strength. In r²SCAN, PBEsol and RPBE it's weaker than the perfect crystal."}, "structure": {"about": "The bicrystal at its highest stress, relaxed in r²SCAN, in Cartesian Å. Its boundaries began near 0.5 and 0.0 of its height.", "cell": [[4.691, 0.0, 0.0], [-2.345, 4.478, 0.0], [0.0, 0.0, 29.03]], "atoms": ["Ru 2.61 2.48 0.25", "Ru 0.95 0.49 0.98", "Ru 0.20 2.96 1.67", "Ru 3.37 0.91 2.39", "Ru 2.55 3.34 3.01", "Ru 1.00 1.31 3.71", "Ru 0.23 3.76 4.42", "Ru 3.33 1.73 5.14", "Ru 2.57 4.18 5.85", "Ru 1.00 2.15 6.54", "Ru 2.57 0.12 7.24", "Ru 3.33 2.57 7.94", "Ru 0.23 0.54 8.64", "Ru 0.98 2.99 9.36", "Ru 2.56 0.96 10.07", "Ru -1.34 3.40 10.77", "Ru 0.19 1.36 11.39", "Ru 1.01 3.79 12.11", "Ru 2.61 1.78 12.80", "Ru -1.41 4.26 13.55", "Ru -0.26 2.00 14.77", "Ru 1.41 4.00 15.50", "Ru 2.15 1.53 16.19", "Ru -1.01 3.57 16.92", "Ru -0.20 1.14 17.54", "Ru 1.35 3.18 18.23", "Ru 2.12 0.73 18.95", "Ru -0.97 2.76 19.67", "Ru -0.22 0.31 20.37", "Ru 1.36 2.34 21.06", "Ru 2.13 -0.11 21.77", "Ru -0.98 1.92 22.46", "Ru 2.12 3.95 23.16", "Ru 1.37 1.50 23.88", "Ru -0.20 3.53 24.60", "Ru 3.69 1.08 25.29", "Ru 2.16 3.13 25.92", "Ru 1.34 0.69 26.64", "Ru -0.26 2.70 27.32", "Ru 3.75 0.23 28.08"]}, "run_times": ["r²SCAN stresses of the perfect crystal, for its lattice, in VASP (2 atoms): 288 s on 16 vCPUs (Intel Xeon).", "PBEsol stresses of the perfect crystal, for its lattice, in VASP (2 atoms): 102 s on 16 vCPUs (Intel Xeon).", "RPBE stresses of the perfect crystal, for its lattice, in VASP (2 atoms): 102 s on 16 vCPUs (Intel Xeon).", "r²SCAN relaxation in VASP, 8 runs (40 atoms): 1,925 to 4,545 s each on 32 vCPUs (AMD EPYC, Intel Xeon).", "r²SCAN single point from other starting moments in VASP (40 atoms): 1,863 s on 32 vCPUs (AMD EPYC).", "PBEsol relaxation in VASP, 8 runs (40 atoms): 545 to 2,812 s each on 32 vCPUs (AMD EPYC, Intel Xeon).", "RPBE relaxation in VASP, 8 runs (40 atoms): 674 to 4,496 s each on 32 vCPUs (AMD EPYC, Intel Xeon).", "r²SCAN relaxation in VASP, 13 runs (2 atoms): 163 to 481 s each on 16 vCPUs (AMD EPYC, Intel Xeon).", "r²SCAN single point from other starting moments in VASP (2 atoms): 568 s on 16 vCPUs (AMD EPYC).", "PBEsol relaxation in VASP, 13 runs (2 atoms): 48 to 90 s each on 16 vCPUs (AMD EPYC, Intel Xeon).", "RPBE relaxation in VASP, 13 runs (2 atoms): 46 to 92 s each on 16 vCPUs (AMD EPYC, Intel Xeon)."]}